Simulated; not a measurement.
{"property": "energy of slip along a plane", "host": "Ge", "host_structure": "hexagonal-diamond", "slip": "slip by 1/3[-1 2 -1 0] on (1 0 -1 0)", "series": ["The slip by 1/3[-1 2 -1 0] on (1 0 -1 0) in hexagonal-diamond crystals", "Slip in hexagonal-diamond Ge"], "definition": "It's the generalised stacking-fault energy: the excess over the perfect crystal, for each unit of area, as the crystal above a plane slips on that below. Its highest value is the unstable fault energy, and isn't a dislocation's Peierls barrier. On the straight path the atoms and the cell relax only along the normal. Its second half mirrors its first. No atom relaxes along the vector, and the plane keeps its smallest cell, so a lower route may exist. Where the plane has unlike gaps between its layers of atoms, the curve is for one of them, which the structure shows.", "method": "r²SCAN, with plane waves and PAW, in a leaning periodic cell of 24 atoms with no vacuum, and one slip plane in its 21 Å. The learned potential PET-MAD mapped 165 shifts, up to 1.4 Å to either side of the straight path. It found no route over 4% lower, and r²SCAN's top fell by under 2% when it was shaken and freed sideways. The plane waves faded out smoothly about a cutoff of 360 eV, with Gaussian smearing of 0.05 eV, and energies are taken to zero width. It was relaxed on 7×4×1 (generalised) k-points, and its energy is on 12×7×1. The DFT code's search for lower electronic states ran on each final structure, and included magnetic ones. HSE06, PBEsol and LDA repeated the highest points as single points on r²SCAN's structures, at 300, 300 and 300 eV. The structures were scaled by 1.000 for PBEsol and 0.990 for LDA, which brings the pure host to that functional's own volume. HSE06 took the coarser mesh, and its energies add r²SCAN's change from that to the finer one. There is no spin–orbit coupling, and no vibration or temperature. Neighbours are listed out to 2.99 Å, or to 1.22 times the nearest one's distance if that is more.", "known_errors": "The energy of slip hasn't been checked against measurements. Cells half as long again moved six curves' tops by 0.3% on average. A search on a wider grid, with about four times the points, found no lower unbroken path for any of 20 curves drawn at random.", "doubts": ["Some of these results are doubtful; see the notes after them."], "geometry_r2SCAN": {"vector_in_the_printed_cells_ang": [-3.997, 0.0, 0.0], "its_length_ang": 3.997, "gap_between_the_atomic_planes_ang": 2.307}, "straight_path": {"highest_energy_mJ_per_m2": {"r2SCAN": 1475, "HSE06": 1581, "PBEsol": 1155, "LDA": 1197}, "agreement": "The methods agree on the sign. They span 426, or 32% of their mean size.", "its_share_of_the_vector": 0.5, "steepest_slope_r2SCAN_GPa": 12.21, "curve_r2SCAN": {"share_of_the_vector": [0.071, 0.143, 0.214, 0.286, 0.357, 0.429, 0.5], "energy_mJ_per_m2": [46.1, 185, 418, 736, 1078, 1360, 1475], "restoring_stress_GPa": [3.24, 6.53, 9.8, 12.14, 11.34, 7.67, 0.09], "expansion_along_the_normal_ang": [0.0, 0.0, 0.01, 0.03, 0.09, 0.16, 0.18], "gap_on_the_mesh_eV": [0.56, 0.46, 0.16, 0.0, 0.0, 0.0, 0.0], "shortest_distance_across_the_plane_ang": ["Ge–Ge 2.46", "Ge–Ge 2.48", "Ge–Ge 2.52", "Ge–Ge 2.59", "Ge–Ge 2.70", "Ge–Ge 2.87", "Ge–Ge 3.06"]}, "at_the_highest_point_r2SCAN": {"on_the_coarser_mesh_mJ_per_m2": 1486, "nearest_inequivalent_atoms": [{"element": "Ge", "height_ang": -4.7, "neighbours_ang": "2 Ge at 2.454, 1 Ge at 2.470, 1 Ge at 2.478", "bader_charge_e": -0.01}, {"element": "Ge", "height_ang": -2.36, "neighbours_ang": "1 Ge at 2.470, 1 Ge at 2.478, 2 Ge at 2.514", "bader_charge_e": 0.02}, {"element": "Ge", "height_ang": -1.08, "neighbours_ang": "1 Ge at 2.470, 2 Ge at 2.514", "bader_charge_e": -0.01}], "cell_ang": [[3.997, 0.0, 0.0], [0.0, 6.604, 0.0], [-1.998, 0.0, 20.943]], "atoms_ang": ["Ge 0.000 6.595 1.068", "Ge 0.000 4.124 1.068", "Ge 1.998 3.292 2.218", "Ge 1.998 0.822 2.218", "Ge 1.998 6.595 4.531", "Ge 1.998 4.124 4.531", "Ge 0.000 3.292 5.687", "Ge 0.000 0.822 5.687", "Ge 0.000 6.595 8.022", "Ge 0.000 4.124 8.022", "Ge 1.998 3.292 9.300", "Ge 1.998 0.822 9.300", "Ge 0.000 6.595 11.467", "Ge 0.000 4.124 11.467", "Ge 1.998 3.292 12.745", "Ge 1.998 0.822 12.745", "Ge 1.998 6.595 15.080", "Ge 1.998 4.124 15.080", "Ge 0.000 3.292 16.236", "Ge 0.000 0.822 16.236", "Ge 0.000 6.595 18.549", "Ge 0.000 4.124 18.549", "Ge 1.998 3.292 19.699", "Ge 1.998 0.822 19.699"]}}, "perfect_crystal_r2SCAN": {"space_group": "P6_3/mmc (194)", "unstrained_cell_to_which_the_indices_refer": {"a_ang": 3.997, "b_ang": 3.997, "c_ang": 6.604, "alpha": 90.0, "beta": 90.0, "gamma": 120.0}, "bulk_modulus_at_fixed_shape_and_sites_GPa": 72, "unstrained_gap_eV": 0.1, "atoms": [{"element": "Ge", "neighbours_ang": "3 Ge at 2.453, 1 Ge at 2.470", "bader_charge_e": 0.0}]}, "notes_on_the_results": {"doubts": ["In HSE06 the DFT code warned of gap_may_close. That is a numerical caution on a cell with little or no gap, and not a finding."]}, "run_times": ["r²SCAN relaxation of the perfect crystal, in the DFT code (4 atoms): 14 s on 8 vCPUs (AMD EPYC).", "a search of paths of slip on the learned potential PET-MAD (16 atoms): 31 s on 16 vCPUs (AMD EPYC).", "r²SCAN single points of the perfect crystal, in the DFT code (24 atoms): 113 s on 8 vCPUs (Intel Xeon).", "r²SCAN relaxations and single points along a slip, in the DFT code, 2 runs (24 atoms): 173 to 476 s each on 16 vCPUs (AMD EPYC, Intel Xeon).", "HSE06 single points on r²SCAN's structures, in the DFT code (24 atoms): 181 s on 16 vCPUs (Intel Xeon 6975P-C).", "PBEsol search for the perfect crystal's volume, in the DFT code (4 atoms): 8 s on 8 vCPUs (Intel Xeon).", "PBEsol single points on r²SCAN's structures, in the DFT code (24 atoms): 81 s on 16 vCPUs (AMD EPYC 9755).", "LDA search for the perfect crystal's volume, in the DFT code (4 atoms): 8 s on 8 vCPUs (Intel Xeon).", "LDA single points on r²SCAN's structures, in the DFT code (24 atoms): 73 s on 16 vCPUs (Intel Xeon 6975P-C)."]}